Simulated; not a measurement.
{"formula": "RbK3P2O7", "space_group": "C222_1", "property": "orbital make-up of the electronic states", "method": {"name": "r²SCAN, with Löwdin's projections of the states", "program": "our DFT code", "known_error": "In our tests on 61 crystals, our DFT code and VASP agreed within 0.05 eV on a centre and 1 point on a share nine times in ten, but another choice of orbitals often changes a share by 10 to 60% of itself, and typically moves a centre by 0.1 eV, or by 0.3 for an early metal's d and 0.7 for a metal's p."}, "notes": ["Our DFT code projects the states on free atoms' orbitals, made orthogonal by Löwdin's method, and our own script averages over energy, so counts and shares are approximate.", "A shell's centre is the mean energy of the middle 80% of its filled states, over all its element's atoms, and its marks are the means around their 10% and 90% points. Its count includes its share of the bonds, so a formally empty shell has one too.", "What a shell has below the lowest energy that is counted, as in the 2s bands of N, O and F, is left out, so its count can be short.", "Energies are from the valence-band top, and states are counted down to −12 eV, or −17 for Rb 4p and K 3p. A shell may have gaps between its marks, so its centre is a mean and needn't be a level. Weight in a distant band can pull a mark far out, and the centre too.", "The shares of the highest filled and the lowest empty state are means over any states that are degenerate with them. Those within 0.3 eV can differ, since a flatter band nearby can outweigh that state.", "These states are calculated without spin–orbit coupling, which would split Rb 4p.", "The remaining notes are on the crystal's structure and ground state.", "The gap in r²SCAN is typically 20 to 30% too narrow, by our tests."], "caution": "Some of these results are doubtful; see the notes after them.", "structure": {"cell": {"a": 6.026, "b": 10.297, "c": 14.41}, "sites": [["Rb", "4b", 0, 0.0449, 0.25], ["K", "4a", 0.0143, 0, 0], ["K", "8c", 0.0007, 0.3528, 0.0827], ["P", "8c", 0.0126, 0.3165, 0.8573], ["O", "4b", 0, 0.6299, 0.25], ["O", "8c", 0.0709, 0.1735, 0.8567], ["O", "8c", 0.1929, 0.3998, 0.9017], ["O", "8c", 0.2146, 0.3464, 0.6012]], "relaxed_in": "r²SCAN", "starting_structure": "a guess, made by putting other elements into another crystal's structure, and relaxing or resizing it with learned potentials"}, "values": {"filled_shells": {"Rb 4p": {"electrons_per_atom": 6.0, "centre_eV": -8.61, "lower_mark_eV": -8.7, "upper_mark_eV": -8.2}, "K 3p": {"electrons_per_atom": 6.0, "centre_eV": -11.7, "lower_mark_eV": -12.0, "upper_mark_eV": -11.3}, "P 3p": {"electrons_per_atom": 1.1, "centre_eV": -4.62, "lower_mark_eV": -8.7, "upper_mark_eV": -2.3}, "O 2p": {"electrons_per_atom": 5.1, "centre_eV": -2.26, "lower_mark_eV": -5.7, "upper_mark_eV": -0.2}}, "shares_within_0.3_eV_of_the_valence_band_top_percent": {"O 2p": 98, "the rest": 2}, "shares_within_0.3_eV_of_the_conduction_band_bottom_percent": {"O 2p": 2, "the rest": 98}, "shares_of_the_highest_filled_state_percent": {"O 2p": 99, "the rest": 1}, "shares_of_the_lowest_empty_state_percent": {"the rest": 100}}, "ground_state": {"method": "r²SCAN", "program": "our DFT code", "energy_above_hull_meV_per_atom": 0, "magnetic_order": "none"}, "notes_on_the_results": {"notes": ["The highest energy at which Rb 4p holds most of the states is −8.53 eV, and the next band begins 2.25 eV above that. The highest energy at which K 3p holds most of the states is −11.28 eV, and the next band begins 1.75 eV above that.", "The rest of the states lies in shells that aren't named, such as most elements' outer s, or in no orbital, as between the atoms. At the conduction-band bottom it is so large that the named shells are a poor description. Most metals' empty p shells aren't projected on, so their neighbours' counts and shares take in part of that weight."]}, "run_times": {"this_property": ["Our DFT code, r²SCAN single point with density of states (26 atoms, 75 k-points, 484-point k-mesh for the density of states): 2.6 min on 16 vCPUs (Intel Xeon)."]}}